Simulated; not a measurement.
{"material": "perovskite BaTiO₃ with 1 Y for Ba and 1 Al for Ti in 8 formula units, with its cations in a quasi-random order, stress-free", "wanted": "its energy against competing phases", "series": ["perovskite ATiO₃ with 1 Y for A and 1 Al for Ti in 8 formula units, with its cations in a quasi-random order, stress-free: A changes", "perovskite BaTiO₃ with 1 M for Ba and 1 Al for Ti in 8 formula units, with its cations in a quasi-random order, stress-free: M changes", "perovskite BaTiO₃ with n times 1 Y for Ba and 1 Al for Ti, with its cations in a quasi-random order, stress-free: the share changes"], "method": "Plane-wave PAW DFT in VASP 6.6.1 (a patched build, r10), at 0 K and without spin, in a neutral periodic cell, Ba₇YTi₇AlO₂₄. It has a cutoff of 600 eV, mostly the GW potentials, a correction for Pulay stress, and 8 k-points, moved a quarter of a step off Γ. Its cations' order is the one in that cell whose pair correlations are nearest to a random alloy's. The learned potential PET-MAD searched for distortions from 34 shaken starts, and PBEsol relaxed its lowest minimum. Each functional relaxed the atoms and the lattice itself, and went on downhill wherever a vibration at Γ was unstable, alone or with a strain, whose stiffness was taken from the learned potential. So only distortions with this cell's period were tried. Each other phase has its own search and relaxations, in a cell and on a k-mesh of its own. HSE06's energies are for the r²SCAN+rVV10 structures, as PBEsol's on a fine k-mesh plus the hybrid's change from it on a coarse one.", "definitions": "A formula unit is that of the undoped host, BaTiO₃, with its share of any added or missing atoms. Energies have no zero-point or thermal part, and no surfaces. A cell's framework is the bonds of the cations on Ti's sites, up to 1.3 times each one's mean length. The cell counts as its phase while it keeps most of the ideal framework's bonds, gains few others, and keeps roughly its shape, so it may be tilted, distorted, or rebuilt around a dopant. Coordinations are Hoppe's effective ones. Other compounds of these elements, which weren't tried, may lie lower.", "known_errors": ["These energies have no check against measurements for such oxides.", "In four cases, finer k-meshes moved these energies by up to 1.5 meV per formula unit (6% of that difference), and HSE06's by up to 4 meV (1% of that one).", "A doped cell is one arrangement, and not an average over them. So the arrangement, and the cell's shape, can decide the sign of a change, and of a trend with the share.", "The learned potential slightly favours polar forms. Of the first 135 cells that were searched again from another seed, two ended lower, by 1 and 4 meV per formula unit. "], "a_formula_unit_could_split_into": {"perovskite BaTiO₃": 0.875, "perovskite YAlO₃": 0.125}, "its energy over the compounds into which it could split, in meV per formula unit": {"r²SCAN+rVV10": 199.6, "PBEsol": 177.8, "LDA": 180.3, "HSE06": 197.0, "methods_agree_on_the_sign": "yes"}, "each_phase_in_r²SCAN+rVV10": {"perovskite": {"space_group": "Cm", "a_b_c_A": [3.947, 3.947, 4.012], "volume_per_formula_unit_A3": 62.5, "mean_bond_A_and_coordination": {"Ba": [2.814, 11.9], "Y": [2.456, 6.8], "Ti": [1.957, 5.5], "Al": [1.974, 5.9]}, "framework's_bonds": {"ideal": 48, "lost": 0, "new": 0}, "largest_shift_from_an_ideal_site_A": 0.53, "HSE06_gap_eV": 3.63}, "perovskite BaTiO₃": {"space_group": "R3m", "a_b_c_A": [4.005, 4.005, 4.007], "volume_per_formula_unit_A3": 64.27, "mean_bond_A_and_coordination": {"Ba": [2.829, 11.9], "Ti": [1.952, 5.1]}, "framework's_bonds": {"ideal": 24, "lost": 0, "new": 0}, "largest_shift_from_an_ideal_site_A": 0.19, "HSE06_gap_eV": 3.87}, "perovskite YAlO₃": {"space_group": "Pnma", "a_b_c_A": [3.705, 3.705, 3.681], "volume_per_formula_unit_A3": 50.53, "mean_bond_A_and_coordination": {"Y": [2.368, 7.5], "Al": [1.902, 6.0]}, "framework's_bonds": {"ideal": 24, "lost": 0, "new": 0}, "largest_shift_from_an_ideal_site_A": 0.45, "HSE06_gap_eV": 7.38}}, "run_times": ["a search with the learned potential PET-MAD, 3 runs (20 to 40 atoms): 81 to 368 s each on 16 vCPUs (AMD EPYC, Intel Xeon).", "PBEsol relaxation in VASP, 2 runs (40 atoms): 335 to 638 s each on 32 vCPUs (AMD EPYC, Intel Xeon).", "PBEsol forces on displaced atoms in VASP, 8 runs (40 atoms): 1,275 to 2,061 s each on 32 vCPUs (AMD EPYC, Intel Xeon).", "r²SCAN+rVV10 relaxation in VASP, 2 runs (40 atoms): 869 to 1,426 s each on 32 vCPUs (AMD EPYC).", "PBEsol permittivity and Born charges by perturbation theory in VASP, 2 runs (40 atoms): 1,923 to 2,742 s each on 32 vCPUs (AMD EPYC, Intel Xeon).", "r²SCAN+rVV10 forces on displaced atoms in VASP, 4 runs (40 atoms): 753 to 1,429 s each on 32 vCPUs (AMD EPYC, Intel Xeon).", "r²SCAN+rVV10 relaxation under constant forces in VASP, 5 runs (40 atoms): 924 to 1,642 s each on 32 vCPUs (AMD EPYC, Intel Xeon).", "r²SCAN+rVV10 levels on a fine mesh in VASP (40 atoms): 860 s on 32 vCPUs (Intel Xeon).", "PBEsol relaxation under constant forces in VASP, 2 runs (40 atoms): 528 to 1,083 s each on 32 vCPUs (AMD EPYC).", "PBEsol levels on a fine mesh in VASP, 2 runs (40 atoms): 615 to 641 s each on 32 vCPUs (AMD EPYC).", "LDA relaxation in VASP (40 atoms): 519 s on 32 vCPUs (AMD EPYC).", "LDA forces on displaced atoms in VASP, 2 runs (40 atoms): 724 to 1,184 s each on 32 vCPUs (AMD EPYC, Intel Xeon).", "LDA permittivity and Born charges by perturbation theory in VASP (40 atoms): 1,474 s on 32 vCPUs (AMD EPYC).", "LDA relaxation under constant forces in VASP, 2 runs (40 atoms): 404 to 880 s each on 32 vCPUs (AMD EPYC).", "LDA levels on a fine mesh in VASP (40 atoms): 622 s on 32 vCPUs (AMD EPYC).", "HSE06 single point in VASP, 3 runs (20 to 40 atoms): 238 to 860 s each on 32 vCPUs (AMD EPYC, Intel Xeon).", "dielectric-dependent hybrid single point in VASP (40 atoms): 846 s on 32 vCPUs (AMD EPYC).", "PBEsol relaxation in VASP, 6 runs (20 atoms): 72 to 265 s each on 16 vCPUs (AMD EPYC, Intel Xeon).", "PBEsol forces on displaced atoms in VASP, 4 runs (20 atoms): 243 to 845 s each on 16 vCPUs (AMD EPYC, Intel Xeon).", "r²SCAN+rVV10 relaxation in VASP, 2 runs (20 atoms): 420 to 628 s each on 16 vCPUs (AMD EPYC).", "PBEsol permittivity and Born charges by perturbation theory in VASP, 2 runs (20 atoms): 324 to 1,120 s each on 16 vCPUs (AMD EPYC, Intel Xeon).", "r²SCAN+rVV10 forces on displaced atoms in VASP, 4 runs (20 atoms): 353 to 859 s each on 16 vCPUs (AMD EPYC, Intel Xeon).", "LDA relaxation in VASP, 2 runs (20 atoms): 111 to 174 s each on 16 vCPUs (AMD EPYC, Intel Xeon).", "LDA forces on displaced atoms in VASP, 2 runs (20 atoms): 150 to 547 s each on 16 vCPUs (AMD EPYC, Intel Xeon).", "PBEsol levels on a fine mesh in VASP, 2 runs (20 atoms): 95 to 291 s each on 16 vCPUs (AMD EPYC)."]}